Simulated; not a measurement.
{"material": "amorphous Si₆₈Al₂₂Sc₁₀ oxide", "family": "silicate, aluminate and oxynitride glasses", "design": {"Al": 22, "Mg": 0, "Sr": 0, "La": 0, "Y": 0, "Sc": 10, "Ta": 0, "Ti": 0, "nitrogen": 0}, "nominal_atomic_percent": {"Si": 23.94, "Al": 7.75, "Sc": 3.52, "O": 64.79}, "method": "One small cell of this glass, which a learned potential quenched from the melt. r²SCAN in the DFT code relaxed the atoms without spin, in a cell whose volume the potential had set, and HSE06 was run on the result. A gap lies between a cell's highest filled and lowest empty levels at Γ, so tail and defect states count. The formation energy is from the elements' crystals and O₂ and N₂ molecules, with no correction. The quench is many orders of magnitude faster than any real melt's, and the glass has no hydrogen or pores, so a deposited film may be denser or lighter. This composition may crystallise or unmix when it is really melted.", "check_against_measurements": "None of these values has been checked against measurements.", "atoms_in_the_cell": {"Al": 5, "O": 50, "Sc": 3, "Si": 19}, "shows_crystalline_order": false, "formation_energy_ev_per_atom": -2.973, "r2scan_gap_ev": 4.255, "hse06_gap_ev": 5.686, "relaxation": {"converged": true, "steps": 7, "energy_change_ev": -0.088, "largest_force_left_ev_per_angstrom": 0.06}, "structure_from_the_learned_potential": {"cubic_cell_side_angstrom": 10.357, "positions_angstrom": {"Al": [[8.138, 6.749, 4.396], [8.635, 2.084, 8.055], [8.58, 6.937, 9.284], [7.399, 8.667, 1.196], [0.258, 0.137, 4.721]], "O": [[4.291, 5.129, 4.571], [4.339, 2.739, 10.3], [1.671, 7.123, 6.666], [4.74, 0.927, 6.457], [2.577, 7.222, 4.109], [1.655, 4.802, 4.332], [1.605, 2.441, 3.261], [4.181, 10.271, 9.834], [5.739, 8.5, 0.698], [3.583, 9.017, 5.669], [8.471, 3.037, 6.664], [8.559, 7.607, 0.514], [5.372, 5.963, 6.778], [8.923, 5.71, 5.693], [3.014, 3.002, 5.997], [9.247, 8.45, 8.434], [4.596, 5.316, 9.279], [7.199, 1.634, 8.973], [3.206, 1.049, 1.587], [0.269, 4.413, 2.138], [8.806, 5.159, 0.621], [6.866, 4.273, 5.123], [3.154, 5.462, 2.197], [9.091, 6.412, 3.014], [0.816, 8.932, 5.342], [7.592, 9.011, 2.863], [3.062, 8.041, 0.445], [1.317, 10.28, 3.124], [8.381, 8.26, 5.282], [9.611, 3.558, 4.379], [2.577, 1.715, 7.918], [9.29, 3.495, 9.146], [0.73, 6.811, 1.245], [8.206, 2.409, 0.896], [8.889, 0.266, 4.514], [5.951, 1.036, 0.99], [6.694, 4.037, 9.882], [0.712, 3.643, 7.327], [9.614, 0.706, 8.431], [8.151, 10.116, 0.134], [7.008, 6.529, 8.7], [0.397, 9.603, 0.027], [1.379, 4.764, 9.672], [3.74, 0.692, 4.044], [6.42, 6.64, 4.367], [4.683, 7.84, 8.708], [0.827, 1.412, 5.776], [5.026, 3.117, 7.86], [9.79, 5.938, 8.333], [6.14, 9.875, 4.859]], "Sc": [[1.366, 8.775, 1.423], [2.516, 5.926, 0.443], [10.041, 7.399, 6.661]], "Si": [[3.949, 2.178, 7.087], [1.626, 2.42, 6.723], [4.582, 10.245, 5.217], [4.39, 1.189, 0.482], [5.724, 5.49, 5.235], [5.462, 6.454, 8.323], [2.239, 8.073, 5.485], [9.509, 9.786, 9.388], [0.672, 3.766, 3.57], [4.456, 8.661, 10.115], [0.218, 4.52, 8.609], [7.333, 1.215, 0.155], [2.961, 5.635, 3.791], [9.854, 5.821, 1.753], [5.178, 3.758, 9.339], [8.206, 3.795, 0.038], [7.705, 9.519, 4.388], [2.497, 1.096, 3.056], [8.49, 4.1, 5.48]]}}, "structure_relaxed_by_dft": {"cubic_cell_side_angstrom": 10.357, "positions_angstrom": {"Al": [[8.108, 6.777, 4.402], [8.632, 2.068, 8.022], [8.574, 6.926, 9.27], [7.398, 8.623, 1.183], [0.246, 0.156, 4.718]], "O": [[4.294, 5.127, 4.581], [4.358, 2.699, 10.27], [1.666, 7.175, 6.701], [4.781, 0.934, 6.461], [2.597, 7.225, 4.165], [1.638, 4.83, 4.373], [1.606, 2.482, 3.262], [4.148, 10.233, 9.864], [5.745, 8.45, 0.668], [3.573, 9.065, 5.669], [8.486, 3.051, 6.649], [8.566, 7.541, 0.529], [5.361, 5.961, 6.782], [8.926, 5.739, 5.684], [3.036, 2.977, 5.985], [9.25, 8.431, 8.425], [4.628, 5.28, 9.283], [7.199, 1.603, 8.942], [3.221, 1.064, 1.6], [0.3, 4.493, 2.149], [8.805, 5.109, 0.64], [6.873, 4.297, 5.117], [3.125, 5.462, 2.24], [9.046, 6.428, 3.012], [0.797, 8.932, 5.329], [7.623, 9.036, 2.832], [3.056, 8.015, 0.487], [1.326, 10.304, 3.118], [8.384, 8.294, 5.258], [9.606, 3.587, 4.361], [2.611, 1.716, 7.922], [9.296, 3.456, 9.148], [0.71, 6.859, 1.26], [8.218, 2.346, 0.882], [8.874, 0.309, 4.508], [5.96, 0.989, 0.959], [6.711, 3.985, 9.893], [0.746, 3.628, 7.351], [9.625, 0.69, 8.393], [8.138, 10.069, 0.092], [6.993, 6.562, 8.705], [0.384, 9.604, 0.016], [1.367, 4.742, 9.704], [3.718, 0.749, 4.07], [6.392, 6.686, 4.388], [4.624, 7.801, 8.713], [0.851, 1.406, 5.79], [5.044, 3.121, 7.843], [9.789, 5.911, 8.334], [6.131, 9.894, 4.804]], "Sc": [[1.368, 8.8, 1.404], [2.462, 5.91, 0.513], [10.055, 7.416, 6.64]], "Si": [[3.974, 2.177, 7.079], [1.66, 2.412, 6.733], [4.588, 10.28, 5.207], [4.394, 1.164, 0.48], [5.725, 5.507, 5.236], [5.45, 6.438, 8.328], [2.243, 8.114, 5.502], [9.503, 9.775, 9.358], [0.67, 3.812, 3.568], [4.439, 8.626, 10.12], [0.227, 4.496, 8.627], [7.334, 1.177, 0.124], [2.955, 5.644, 3.837], [9.811, 5.862, 1.75], [5.204, 3.729, 9.331], [8.224, 3.743, 0.05], [7.709, 9.545, 4.361], [2.495, 1.132, 3.064], [8.492, 4.123, 5.471]]}}, "run_times": ["a learned potential's quench at 7 K/ps in LAMMPS, 4 melts to a run, 4 runs (398 to 403 atoms): 3,181 to 3,207 s each on 4 vCPUs (AMD EPYC).", "a learned potential's quench of 6 small cells in LAMMPS (82 atoms): 179 s on 4 vCPUs (AMD EPYC).", "r²SCAN relaxation, 6 runs (77 to 82 atoms): 23 to 126 s each on 16 vCPUs (AMD EPYC, Intel Xeon).", "r²SCAN single point, 6 runs (77 to 82 atoms): 11 to 28 s each on 16 vCPUs (Intel Xeon).", "HSE06 single point, 6 runs (77 to 82 atoms): 21 to 34 s each on 16 vCPUs (Intel Xeon)."]}